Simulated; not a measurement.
{"formula": "Sc2At2Cl", "space_group": "C2/m", "property": "Bader charges", "method": {"name": "r²SCAN+rVV10, with Bader's analysis of the density", "program": "our DFT code", "known_error": "In our tests on over 100 crystals, our DFT code's and VASP's mean charges of an element differed by 0.01 e in the median, and by about 0.3 e at most, in perchlorates, where our DFT code's match a calculation with all the electrons."}, "notes": ["Sites are numbered by element in the order of the structure's list, and are given only where an element's atoms differ by 0.05 e or more.", "A Bader charge is not an oxidation state: in a salt it's usually smaller, and in an alloy it also counts how the atoms share the space.", "Our own script averages the atoms' charges, and gives any maximum of the density on a bond between two like atoms of a non-metal or metalloid to those atoms.", "The values leave out spin–orbit coupling.", "The remaining notes are on the crystal's structure and ground state.", "Nearly all the compounds of At from which the hull is built are copies of like elements' compounds, so a missing competing phase is likelier than usual.", "Spin–orbit coupling, left out unless a result names it, is strong in At. In our r²SCAN tests it raised four astatides' formation energies by 0.2 eV per At atom, lowered KAtF₄'s by as much, and narrowed the astatides' gaps by up to 0.9 eV."], "caution": "The crystal's structure or ground state is in some doubt; see the notes after the results.", "values": {"mean_charges_e": {"Sc": 1.03, "At": -0.63, "Cl": -0.81}, "charges_of_unlike_sites_e": {"Sc1": 1.39, "Sc2": 0.68}, "mean_basin_volumes_Å3": {"Sc": 17.1, "At": 50.0, "Cl": 29.7}}, "structure": {"cell": {"a": 17.471, "b": 3.838, "c": 10.91, "beta": 116.17}, "sites": [["Sc", "4i", 0.0534, 0, 0.2331], ["Sc", "4i", 0.41, 0, -0.0153], ["At", "4i", 0.129, 0, 0.8264], ["At", "4i", 0.3834, 0, 0.5383], ["Cl", "4i", 0.1804, 0, 0.1868]], "relaxed_in": "r²SCAN+rVV10", "starting_structure": "a guess, made by putting other elements into another crystal's structure, with its cell estimated from like compounds, by learned potentials and a fit to DFT's volumes"}, "ground_state": {"method": "r²SCAN+rVV10", "program": "our DFT code", "energy_above_hull_meV_per_atom": 9, "magnetic_order": "none"}, "notes_on_the_results": {"notes": ["The remaining notes are on the crystal's structure and ground state.", "The crystal's relaxation moved far from the starting structure.", "One compound that might be among its lowest competing phases, Sc₁₂At₂₅ (structure by analogy, space group P-1, with 74 atoms in its primitive cell), went uncalculated, so the energy above the hull may be too low.", "At its size, the gap in r²SCAN+rVV10 is typically 20 to 40% too narrow, by our tests, and can be under half the real one."]}, "run_times": {"this_property": ["Our DFT code, r²SCAN+rVV10 single point with Bader charges (10 atoms, 120 k-points): 23 s on 16 vCPUs (Intel Xeon)."]}}